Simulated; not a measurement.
{"formula": "LiLuF4", "space_group": "I4_1/a", "property": "relaxed structure and ground state", "method": {"name": "PBE0", "program": "dft", "in_general": "The crystal is relaxed with density functional theory in a plane-wave PAW code, using PBE0, a hybrid functional with a quarter of exact exchange, with spin. DFT starts from a learned potential's guess (PET-MAD or PET-OMat) where that lies near the starting structure, and from the starting structure too where the guess goes far. A few collinear magnetic orders are tried wherever a moment survives, and the relaxation keeps the starting symmetry unless such an order lowers it. All this is at 0 K, for perfectly ordered crystals, without zero-point energy, spin–orbit coupling, a Hubbard U or long-range dispersion forces. Here r²SCAN relaxes each crystal first and searches its magnetic orders. PBE0 then relaxes it again on a coarser k-mesh, and its energy is corrected to the usual mesh by the change that r²SCAN shows between the two. In HSE06, where we tested it, that leaves an error of about 2 meV per atom in an insulator, and up to 20 in a metal. Where both functionals give a crystal no moments and a gap of over 0.15 eV, and r²SCAN shows that the coarser mesh displaces its structure, that is corrected in the same way."}, "values": {"volume_Å3_per_atom": 11.62, "density_g_per_cm3": 6.14, "formation_energy_eV_per_atom": -3.889, "band_gap_eV": 10.74, "least_direct_gap_eV": 10.79, "magnetic_order": "none"}, "structure": {"origin_choice": 2, "cell": {"a": 5.133, "c": 10.58}, "sites": [["Li", "4a", 0, 0.25, 0.125], ["Lu", "4b", 0, 0.25, 0.625], ["F", "16f", 0.1667, 0.0339, 0.7942]], "relaxed_in": "PBE0", "starting_structure": "a guess, made by putting other elements into another crystal's structure, and relaxing or resizing it with learned potentials", "before_relaxation": {"space_group": "I4_1/a", "origin_choice": 2, "cell": {"a": 5.132, "c": 10.507}, "sites": [["Li", "4a", 0, 0.25, 0.125], ["Lu", "4b", 0, 0.25, 0.625], ["F", "16f", 0.1673, 0.0328, 0.7937]]}}, "notes_on_the_results": {"notes": ["Relaxed LiLuF₄: space group I4_1/a, 12 atoms in the primitive cell, 11.62 Å³ per atom, 6.14 g/cm³", "Neighbours: Li has 4 F at 1.89 Å [LiF₄ tetrahedron, angles 102 to 126°]. Lu has 8 F (4 at 2.21 and 4 at 2.27 Å) [LuF₈ triangular dodecahedron]. F has 1 Li at 1.89 Å and 2 Lu at 2.21 and 2.27 Å. The shortest Li–Lu distance is 3.63 Å, Li–Li 3.69 Å and Lu–Lu 3.69 Å.", "Formation energy: −3.889 eV per atom, from bcc Li (space group Im-3m), hcp Lu (space group P6_3/mmc, ferromagnetic in the lowest state that our search found in PBE0, unlike the real metal) and F₂ molecules.", "Magnetism: no moments.", "r²SCAN had relaxed the crystal to 11.43 Å³ per atom.", "Band gap (PBE0): 10.74 eV, indirect, from a point near k = (0.25, 0.25, 1) to Γ. The least direct gap is 10.79 eV, at Γ. On this structure r²SCAN's gap is 8.01 eV, from a point near k = (0.53, 0.19, 0) to Γ, and its least direct gap is 8.05 eV. Here k is in the reciprocal axes of the conventional cell. r²SCAN puts Lu's filled 4f levels above fluorine's 2p band, which can narrow its own gap."]}, "run_times": {"this_calculation": ["The learned potential PET-MAD, first guess at the structure, which DFT may not use (12 atoms): 15 s on 4 vCPUs (Intel Xeon).", "r²SCAN single point, 4 runs (12 atoms): from 8 s (3×3×3 k-mesh) to 24 s (300 k-points) on 4 vCPUs (Intel Xeon), summing to 66 s.", "r²SCAN relaxation (12 atoms, 75 k-points, 4 steps): 19 s on 4 vCPUs (Intel Xeon).", "PBE0 relaxation (12 atoms, 3×3×3 k-mesh, 6 steps): 32 s on 16 vCPUs (Intel Xeon).", "r²SCAN single point with band energies, 2 runs (12 atoms, 75 k-points): 9 s (bands at 28 k-points) and 30 s (bands at 81 k-points) on 4 vCPUs.", "PBE0 single point with band energies (12 atoms, 4×4×4 k-mesh, bands at 2 k-points): 25 s on 16 vCPUs (Intel Xeon).", "Together these used 24 vCPU-minutes."]}}